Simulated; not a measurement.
{"formula": "SnV3S6", "space_group": "P6_3/mcm", "property": "Bader charges", "method": {"name": "r²SCAN, with Bader's analysis of the density", "program": "our DFT code", "known_error": "In our tests on over 100 crystals, our DFT code's and VASP's mean charges of an element differed by 0.01 e in the median, and by about 0.3 e at most, in perchlorates, where our DFT code's match a calculation with all the electrons."}, "notes": ["A Bader charge is not an oxidation state: in a salt it's usually smaller, and in an alloy it also counts how the atoms share the space.", "Our own script averages the atoms' charges, and gives any maximum of the density on a bond between two like atoms of a non-metal or metalloid to those atoms.", "The values leave out spin–orbit coupling.", "The remaining notes are on the crystal's structure and ground state.", "r²SCAN can choose the wrong magnetic order, or give one to a crystal that really has none."], "caution": "The crystal's structure or ground state is in some doubt; see the notes after the results.", "values": {"mean_charges_e": {"Sn": 1.19, "V": 1.46, "S": -0.93}, "mean_basin_volumes_Å3": {"Sn": 24.7, "V": 9.3, "S": 23.9}}, "structure": {"cell": {"a": 5.64, "c": 14.331}, "sites": [["Sn", "2b", 0, 0, 0], ["V", "2a", 0, 0, 0.25], ["V", "4c", "1/3", "2/3", 0.25], ["S", "12k", 0.3325, 0, 0.1485]], "relaxed_in": "r²SCAN", "starting_structure": "a guess, made by putting other elements into another crystal's structure, and relaxing or resizing it with learned potentials"}, "ground_state": {"method": "r²SCAN", "program": "our DFT code", "energy_above_hull_meV_per_atom": 75, "magnetic_order": "antiferromagnetic"}, "notes_on_the_results": {"notes": ["The remaining notes are on the crystal's structure and ground state.", "In its magnetic order, a distortion shifts atoms by up to 0.02 Å, which is averaged out in the structure that is given.", "Calculated moments can open a gap as narrow as this crystal's in one that is really a metal, as r²SCAN's do in TaSe₂, though a real gap may also be wider."]}, "run_times": {"this_property": ["Our DFT code, r²SCAN single point with Bader charges (40 atoms, 200 k-points, spin-polarised): 7.6 min on 16 vCPUs (Intel Xeon)."]}}